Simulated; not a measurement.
{"film": "amorphous In–Ga–Zn oxide (In:Ga:Zn = 2:1:3)", "defect": "one added O", "series": "Added O atoms in amorphous In–Ga–Zn oxide (In:Ga:Zn = 2:1:3), from site to site", "method": "Plane-wave PAW DFT in our DFT code, at the one k-point (¼, ¼, ¼) and at the film's own fixed lattice. r²SCAN found the structures, with the middle of a smooth cutoff at 330 eV in the searches and then at 540 eV. HSE06, DD-PBE0 and HISS are single points at those structures, at 510 eV. DD-PBE0 has 1/ε∞ = 0.26 of exact exchange, by the film's calculated ε∞, and HISS is a double range-separated hybrid. An even number of electrons was relaxed without spin, and then tested for a lower magnetic state in r²SCAN, but in the hybrids only at a peroxide's saddles with a narrow gap. \"HSE06, relaxed\" is no single point, but has each structure converged again in HSE06. At each charge DFT relaxed starting structures about the site. Where a first round of those gave a form of the wanted sort, with an even number of electrons, a learned potential proposed more. The lowest form of that sort was taken, which needn't be the lowest in the cell. Where hops were searched, it then settled, step by step, into any lower minimum that it reaches with its charge kept, either over less than 0.2 eV or, if that minimum is no hop away, by a way no higher than its lowest hop. The film wasn't annealed about it. At −2 the added O is an oxide ion like the rest, and is taken to be the one that is left over when all O are matched to the perfect film's sites by the least movement. At 0 two O are bonded, as a peroxide. The first starts lay within about 3.5 Å of the chosen O, and were followed wherever they relaxed to. The charge −1, which has one hole within 4.2 Å of the added O, was searched from their forms. A single hole counts as trapped if two atoms have at least 0.45 of its spin in r²SCAN, by Hirshfeld's moments. r²SCAN tends to spread a hole, and to distort the film too little about it. It may find none where a hybrid would, and the hybrids' single points may bind one too weakly. That, or a missed form, would make the correlation energy U too low. So a hole was also relaxed in HSE06 directly, with the metals pushed back from one O near the defect, and the spin set there. It began from r²SCAN's lowest minimum, or from the form with no hole, and r²SCAN's starts may include its result. In \"HSE06, relaxed\", levels and comparisons between sites take the lower of the two forms, unless that hole went over 4.2 Å away. Where it's over 0.1 eV the lower, those comparisons leave out the other methods' values that involve this charge, as a film's means always do. They leave out those values in every method where HSE06's hole didn't stay at the defect, and r²SCAN's lies over 0.2 eV above one that spread or went elsewhere. A hop moves the defect by over 1.5 Å, or changes which anions are bonded to each other. It keeps its charge all the way, and in r²SCAN has a barrier back of at least 0.15 eV. Ways on which the charge leaves for a band weren't aimed at, and don't count. An oxide ion often moves by pushing on the next, so any O within 3 Å of it may make that move. But where the spare's own place moves no more than 1.5 Å, it's called a rearrangement, and isn't ranked among the ion's hops. A peroxide's paths were searched without spin, so a lower one on which its two holes part would be missed. A hop's barrier is r²SCAN's highest saddle over the start, with no zero-point energy or correction for images. Where it has several, those within 0.1 eV of that one were tested too, and some lower ones, as where its prefactor is large. So was every saddle at which a peroxide's bond is over 1.6 Å long, or shared with a third O, as the hybrids raise those. Its rate adds the waiting time over any of them that lengthens the wait by a quarter or more in some method. An untested one may still be the slowest. A rate is along that one way, and counts no time in any minimum but the start. A hop's end may fall further. A single hop may be undone, so these aren't the activation energies of diffusion. Climbing-image nudged elastic bands (NEBs) ran towards the likeliest neighbouring minima. A saddle was sought at each hump, and any that converged was relaxed down both sides, until saddles, or NEBs with no hump, joined the two ends, or a few rounds had run. The lowest hops found are given, with each sort of end in turn. Rates are from harmonic transition-state theory with quantum modes and no thermal expansion, times Skodje and Truhlar's tunnelling factor for a parabolic barrier. A prefactor is one saddle's rate divided by exp(−barrier/kT), so it includes the zero-point energy, which the barrier leaves out. Every method's rate has r²SCAN's prefactor, in which any other mode within 15 cm⁻¹ of zero counts as 15. The modes are the whole cell's, at the lower cutoff. Structures and charges are r²SCAN's. A way that was still unjoined after a few rounds of NEBs was dropped, unless those put it under every joined hop, in which case more were run. In, Ga and Zn count as bonded to O, F or N within 2.65, 2.35 and 2.5 Å, and to Cl within 0.35 more. Two anions are bonded within 2.1 Å, or 2.3 with Cl. A metal's count of O leaves out an added O₂. Its bond to O is broken or made if it passes that length by 0.15 Å on both sides.", "film's_making": "The film is modelled by 7 cubic, periodic and stoichiometric cells of 162 atoms, with no surface and no hydrogen of their own. A learned potential cooled each from a melt, at 10 K/ps from 1,900 to 700 K, at no pressure. 3 more of this film's cells were dropped for beginning to crystallise. r²SCAN relaxed the cells to zero pressure, though a cube keeps a shear stress of about 1 GPa, and aged them: it put a vacancy (neutral, and +2) or a proton at each O, or a hydride beside each metal atom, relaxed, undid that and relaxed again, and kept any form that was over 0.04 eV lower with no O–O or metal–metal bond. A wider search can still find lower ones. A sputtered or ALD film isn't made so, and its structure may differ.", "known_errors": "At 14 sites of seven such defects in two compositions, r²SCAN's search was repeated with about twice the starts and paths. Two, of F and Cl in an O's place, found lower starts and hadn't ended. Of the others' 14 lowest barriers, eight stayed within 0.05 eV, and six fell, by 3 to 23%, so a lower hop is often missed. Converged again in cells four times as large, in r²SCAN at the lower cutoff, 13 barriers moved by 0.06 eV (root mean square; 4% of their mean), and one of them by about 20%. Another, which moves 26 atoms, didn't converge there. At the same structures, 94 r²SCAN barriers, none of them O₂'s, differed in VASP by 0.05 eV (root mean square; 4% of their mean), and the oxide ion's by 9%. Against the RPA at the same structures, 131 barriers of F, Cl, N₂ and the oxide ion differed by 8% in r²SCAN, 4% in HSE06, 5% in DD-PBE0 and 14% in HISS (root mean squares, over their mean of 1.3 eV). But 31 of a peroxide were on average 5% under the RPA's in r²SCAN, and 28% over it in HSE06, 33% in DD-PBE0 and 55% in HISS. These defects' prefactors weren't tested, and nor was the harmonic approximation.", "lab_check": "We know of no measured barrier or rate that is surely this defect's, so these values are unchecked.", "cell": {"atoms": "In24 Ga12 Zn36 O90", "side_Å": 12.69, "film's_density_g/cm³": 6.06}, "site": "cell 3, site 121, an O that was chosen at random, apart from its cell's others", "charges": [{"charge": "−2", "start": {"it_is": "an oxide ion", "its_anions": [{"atom": "O", "its_metals_(and_how_many_O_each_has)": "In at 2.08 Å (6 O), In at 2.09 Å (5 O), In at 2.19 Å (5 O)", "Bader_charge_e": -1.29}]}, "other_charges'_lowest_forms,_with_electrons_at_the_conduction_edge": {"0": {"away_Å": 2.4}, "−1": {"away_Å": 0.4}}, "search": "22 relaxations at neighbouring places, 18 NEBs and 19 saddles, some of which may be the same", "hops": [{"hop": "the spare oxide ion moves on", "the_spare's_place_moves,_whichever_O_takes_it,_by_Å": 4.22, "saddles_on_the_way": 2, "film's_change": {"furthest_move": "O by 2.18 Å", "move_over_0.5_Å": "3 O", "bonds_broken": "3 In–O and 1 Zn–O", "bonds_made": "2 In–O and 2 Zn–O"}, "saddle": {"its_unstable_mode_moves_most": "O", "moving_O's_metals": "Zn at 1.90 Å (4 O), In at 2.17 Å (5 O), In at 2.50 Å (5 O), In at 2.53 Å (6 O)", "imaginary_wavenumber_cm⁻¹": 123}, "end": {"it_is": "an oxide ion", "its_anions": [{"atom": "O", "its_metals_(and_how_many_O_each_has)": "Zn at 1.94 Å (4 O), In at 2.09 Å (5 O), Zn at 2.13 Å (5 O), In at 2.32 Å (6 O)", "Bader_charge_e": -1.28}]}, "end_over_the_start_eV": {"r²SCAN": 0.35, "HSE06": 0.27, "DD-PBE0": 0.26, "HISS": 0.19, "HSE06, relaxed": 0.25}, "barrier_eV": {"r²SCAN": 0.64, "HSE06": 0.67, "DD-PBE0": 0.68, "HISS": 0.7, "HSE06, relaxed": 0.67}, "barrier's_range_across_methods": {"eV": 0.07, "percent_of_their_mean": 10}, "zero-point_change_eV": 0.0, "rates": {"100 °C": {"prefactor_THz": 2.1, "log10_of_the_rate_per_second": {"r²SCAN": 3.7, "HSE06": 3.2, "DD-PBE0": 3.2, "HISS": 2.8, "HSE06, relaxed": 3.2}, "range_in_decades": 0.9}, "250 °C": {"prefactor_THz": 2.2, "log10_of_the_rate_per_second": {"r²SCAN": 6.2, "HSE06": 5.8, "DD-PBE0": 5.8, "HISS": 5.6, "HSE06, relaxed": 5.9}, "range_in_decades": 0.7}, "400 °C": {"prefactor_THz": 2.2, "log10_of_the_rate_per_second": {"r²SCAN": 7.6, "HSE06": 7.3, "DD-PBE0": 7.3, "HISS": 7.1, "HSE06, relaxed": 7.3}, "range_in_decades": 0.5}}}, {"hop": "the spare oxide ion moves on", "the_spare's_place_moves,_whichever_O_takes_it,_by_Å": 3.34, "saddles_on_the_way": 3, "film's_change": {"furthest_move": "O by 3.34 Å", "move_over_0.5_Å": "6 O, 1 Ga, 1 Zn and 1 In", "bonds_broken": "3 In–O, 1 Ga–O and 2 Zn–O", "bonds_made": "1 In–O, 2 Ga–O and 3 Zn–O"}, "saddle": {"its_unstable_mode_moves_most": "O", "moving_O's_metals": "Ga at 1.89 Å (5 O), In at 2.05 Å (5 O), Zn at 2.28 Å (5 O), Zn at 2.47 Å (5 O)", "imaginary_wavenumber_cm⁻¹": 55}, "end": {"it_is": "an oxide ion", "its_anions": [{"atom": "O", "its_metals_(and_how_many_O_each_has)": "Ga at 1.87 Å (5 O), Zn at 2.06 Å (5 O), In at 2.10 Å (6 O)", "Bader_charge_e": -1.28}]}, "end_over_the_start_eV": {"r²SCAN": 0.95, "HSE06": 0.89, "DD-PBE0": 0.89, "HISS": 0.86, "HSE06, relaxed": 0.87}, "barrier_eV": {"r²SCAN": 1.31, "HSE06": 1.3, "DD-PBE0": 1.31, "HISS": 1.34, "HSE06, relaxed": 1.31}, "barrier's_range_across_methods": {"eV": 0.03, "percent_of_their_mean": 2}, "zero-point_change_eV": -0.01, "other_saddles_that_slow_it": [{"over_r²SCAN's_highest_eV": {"r²SCAN": -0.08, "HSE06": -0.2, "DD-PBE0": -0.21, "HISS": -0.43}, "imaginary_wavenumber_cm⁻¹": 77, "zero-point_change_eV": 0.06, "prefactor_THz": {"100 °C": 1.6, "250 °C": 2.4, "400 °C": 2.8}}], "rates": {"100 °C": {"prefactor_THz": 54.0, "log10_of_the_rate_per_second": {"r²SCAN": -4.6, "HSE06": -3.9, "DD-PBE0": -4.0, "HISS": -4.3, "HSE06, relaxed": -4.0}, "range_in_decades": 0.6}, "250 °C": {"prefactor_THz": 56.0, "log10_of_the_rate_per_second": {"r²SCAN": 0.4, "HSE06": 1.1, "DD-PBE0": 1.0, "HISS": 0.9, "HSE06, relaxed": 1.0}, "range_in_decades": 0.7}, "400 °C": {"prefactor_THz": 57.0, "log10_of_the_rate_per_second": {"r²SCAN": 3.1, "HSE06": 3.8, "DD-PBE0": 3.8, "HISS": 3.7, "HSE06, relaxed": 3.7}, "range_in_decades": 0.6}}, "notes": ["Its rates count the other saddle given too, while the barrier and the prefactor beside them are those of r²SCAN's highest alone. A height over it is from single points at both saddles, as the search left them, with spin tested only at a narrow gap. Relaxed HSE06 takes HSE06's."]}], "barriers_of_the_other_hops_that_were_found,_in_r²SCAN_at_the_lower_cutoff_eV": [1.65, 2.06]}, {"charge": "0", "start": {"it_is": "a peroxide ion", "bonds": ["O–O at 1.485 Å"], "its_anions": [{"atom": "O", "its_metals_(and_how_many_O_each_has)": "In at 2.09 Å (4 O), In at 2.19 Å (5 O)", "Bader_charge_e": -0.74}, {"atom": "O", "its_metals_(and_how_many_O_each_has)": "In at 2.20 Å (6 O), Zn at 2.24 Å (5 O)", "Bader_charge_e": -0.67}]}, "other_charges'_lowest_forms,_with_electrons_at_the_conduction_edge": {"−1": {"away_Å": 2.6, "over_this_start,_with_that_move_but_no_barrier_eV": {"r²SCAN": -0.81, "HSE06": -0.76, "HISS": -1.24, "HSE06, relaxed": -0.8}}, "−2": {"away_Å": 2.4}}, "search": "36 relaxations at neighbouring places, 10 NEBs and 14 saddles, some of which may be the same", "hops": [{"hop": "the peroxide moves whole", "saddles_on_the_way": 2, "film's_change": {"furthest_move": "O by 1.78 Å", "move_over_0.5_Å": "3 O and 1 Zn", "bonds_broken": "2 In–O and 1 Zn–O", "bonds_made": "3 In–O and 1 Zn–O"}, "saddle": {"its_unstable_mode_moves_most": "O", "bonds": ["O–O at 1.568 Å"], "its_anions": [{"atom": "O", "its_metals_(and_how_many_O_each_has)": "In at 2.16 Å (5 O), In at 2.21 Å (6 O), In at 2.63 Å (6 O)", "Bader_charge_e": -0.76}, {"atom": "O", "its_metals_(and_how_many_O_each_has)": "In at 2.18 Å (5 O), In at 2.60 Å (6 O)", "Bader_charge_e": -0.72}], "moving_O's_metals": "In at 2.16 Å (5 O), In at 2.21 Å (6 O), In at 2.63 Å (6 O)", "imaginary_wavenumber_cm⁻¹": 140}, "end": {"it_is": "a peroxide ion", "bonds": ["O–O at 1.532 Å"], "its_anions": [{"atom": "O", "its_metals_(and_how_many_O_each_has)": "In at 2.15 Å (5 O), In at 2.19 Å (6 O)", "Bader_charge_e": -0.72}, {"atom": "O", "its_metals_(and_how_many_O_each_has)": "In at 2.16 Å (5 O), In at 2.19 Å (5 O)", "Bader_charge_e": -0.72}]}, "end_over_the_start_eV": {"r²SCAN": 0.18, "HSE06": 0.27, "DD-PBE0": 0.28, "HISS": 0.38, "HSE06, relaxed": 0.25}, "barrier_eV": {"r²SCAN": 0.59, "HSE06": 0.72, "DD-PBE0": 0.73, "HISS": 0.91, "HSE06, relaxed": 0.7}, "barrier's_range_across_methods": {"eV": 0.32, "percent_of_their_mean": 44}, "zero-point_change_eV": -0.07, "rates": {"100 °C": {"prefactor_THz": 370.0, "log10_of_the_rate_per_second": {"r²SCAN": 6.6, "HSE06": 4.8, "DD-PBE0": 4.7, "HISS": 2.3, "HSE06, relaxed": 5.1}, "range_in_decades": 4.3}, "250 °C": {"prefactor_THz": 290.0, "log10_of_the_rate_per_second": {"r²SCAN": 8.8, "HSE06": 7.5, "DD-PBE0": 7.4, "HISS": 5.7, "HSE06, relaxed": 7.7}, "range_in_decades": 3.1}, "400 °C": {"prefactor_THz": 260.0, "log10_of_the_rate_per_second": {"r²SCAN": 10.0, "HSE06": 9.0, "DD-PBE0": 8.9, "HISS": 7.6, "HSE06, relaxed": 9.2}, "range_in_decades": 2.4}}}], "barriers_of_the_other_hops_that_were_found,_in_r²SCAN_at_the_lower_cutoff_eV": [0.88, 1.18, 1.53], "notes": ["r²SCAN's search also met a minimum 0.54 eV under the start, with the defect 3.7 Å away and 3 of the atoms moved by over 0.5 Å.", "In r²SCAN, HSE06, DD-PBE0, HISS and relaxed HSE06, another charge's lowest form lies under the top of every hop that was found, so it may sooner change its charge in a film that has free electrons. Doing so in place may take more."]}], "note_on_the_runs": "A run of rough relaxations has up to four, with the time of all and the steps of the longest.", "run_times": ["rough r²SCAN relaxations of a search, in our DFT code, 15 runs (163 atoms): 336 to 1,044 s each on 4 vCPUs (AMD EPYC, AMD EPYC 9755, Intel Xeon).", "rough r²SCAN bands, with their saddles and descents, in our DFT code, 28 runs (163 atoms): 316 to 2,772 s each on 4 vCPUs (AMD EPYC, AMD EPYC 9755, Intel Xeon).", "r²SCAN saddle search and single point, in our DFT code, 3 runs (163 atoms): 224 to 292 s each on 8 vCPUs (AMD EPYC).", "single points in HSE06, DD-PBE0, HISS, with the search for lower states, in our DFT code, 6 runs (163 atoms): 36 to 53 s each on one H100.", "HSE06 saddle search and single point, in our DFT code, 3 runs (163 atoms): 31 to 40 s each on one H100.", "r²SCAN relaxation and single point, in our DFT code, 3 runs (163 atoms): 205 to 312 s each on 8 vCPUs (AMD EPYC 9755, Intel Xeon).", "HSE06 relaxation and single point, in our DFT code, 3 runs (163 atoms): 21 to 24 s each on one H100.", "the whole cell's rough r²SCAN force constants, by finite differences, in our DFT code, 2 runs (163 atoms): 11,640 to 15,776 s each on 4 vCPUs (AMD EPYC, Intel Xeon).", "the whole cell's rough r²SCAN force constants, by finite differences, in our DFT code, 4 runs (163 atoms): 158 to 231 s each on one H100.", "single points in r²SCAN, HSE06, DD-PBE0, HISS, with the search for lower states, in our DFT code, 2 runs (163 atoms): 42 to 44 s each on one H100."]}